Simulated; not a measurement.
{"material": "I4/mcm SrS₂(001) on F-43m BeSe(110)", "family": "junctions of semiconductors and insulators", "design": {"substrate": "BeSe", "film": "SrS2", "fit": 1}, "method": "One abrupt interface between two stoichiometric slabs in vacuum, at 0 K, with the film strained to the substrate. Indices are on the axes of each space group's standard setting. Each crystal was relaxed beforehand in r²SCAN+rVV10 in VASP. The learned potential PET-MAD ranked its faces and endings, and with D3 chose the arrangement, and but for magnetic metals and some other magnets set the film's thinning and inner displacements and each slab's far face, which DFT holds as they are. r²SCAN+rVV10 in our DFT code (PAW, 480 eV, dipole correction) relaxed up to 6 Å on each side of the interface, and the same atoms of each slab alone, for up to three pairs of endings. The values are those of the pair with the highest work of separation less the cost of its two cuts, which is the potential's less what the bare slabs gain in DFT. Band edges are those of the unstrained bulk crystals in HSE06, plus any spin–orbit shift from r²SCAN in VASP, lined up by the atoms' potentials in each slab's middle, and followed to the interface along any field there.", "check_against_measurements": {"summary": "The valence offsets were compared with published measurements on 103 pairs, whatever face was measured, and the conduction offsets on 40, many of them derived from measured gaps. They were 0.91 and 0.93 eV off (root mean square). Half of the valence offsets were within 0.38 eV, but 19 missed by over 1 eV, and the worst by 3.9 eV. Sorted afterwards, those with a face that is said to be made neutral by a partly filled plane, or with a warning of a field, did no better than predicting no change, and those with a gap of over 6 eV were about 1.2 eV off. The work and the dipole are unchecked. About a fifth of the library was added after this comparison: most of its magnets, ordered alloys and semimetals, every crystal of over 24 atoms, and those with Pr, Nd or a noble gas.", "properties": {"valence offset": {"bar": "missed, with a mean error in a change of 0.92 eV, against a bar of 0.35 and 1.76 for predicting no change", "least_change_taken_as_resolved": "0.95 eV"}, "conduction offset": {"bar": "missed, with a mean error in a change of 0.70 eV, against a bar of 0.35 and 1.42 for predicting no change", "least_change_taken_as_resolved": "0.95 eV"}}}, "known_limit": "Our DFT code often warns that a k-mesh, which is shifted off Γ, lacks the crystal's symmetry. For 107 bulk crystals with that warning, the HSE06 gaps were within 0.1 eV of VASP's. Its effect on the slabs is untested.", "warnings": ["Nothing tests how far the two crystals would react in time, or whether this interface could be grown. Other faces, endings or oxygen contents can give very different values."], "caution": "Some of these results are doubtful; see the notes after them.", "substrate": {"formula": "BeSe", "space_group": "F-43m", "lattice_lengths_A": [5.156, 5.156, 5.156], "face": "(110)", "cells_in_the_ending": 1, "outer_planes_before_relaxing": "BeSe, BeSe at 1.8 Å", "on_the_relaxed_bare_face": "each element's outermost atom lies at a depth of 0.0 Å for Se and 0.5 Å for Be", "hse06_gap_eV": 3.34, "r2scan_rvv10_gap_without_spin_orbit_coupling_eV": 3.06, "spin_orbit_coupling_included": true, "bare_ionisation_energy_eV": 6.39, "bare_electron_affinity_eV": 3.05}, "film": {"formula": "SrS2", "space_group": "I4/mcm", "lattice_lengths_A": [6.103, 6.103, 7.635], "face": "(001)", "cells_in_the_ending": 1, "outer_planes_before_relaxing": "S₂, Sr₂ at 1.9 Å (the cut goes through a plane of S₄, and leaves it partly filled, with S₂)", "on_the_relaxed_bare_face": "each element's outermost atom lies at a depth of 0.0 Å for S and 1.5 Å for Sr", "note": "The lattice lengths are the unstrained crystal's, and the bare levels the strained film's.", "hse06_gap_eV": 2.38, "r2scan_rvv10_gap_without_spin_orbit_coupling_eV": 1.68, "spin_orbit_coupling_included": true, "bare_ionisation_energy_eV": 6.35, "bare_electron_affinity_eV": 3.97}, "fit": "3 cells of SrS₂(001) on 6 of BeSe(110), with [010] along [1-1-2], in 112.8 Å² and 210 atoms; the film is strained by +3.5% and −2.5% in the plane and +0.1% along its normal", "values": {"valence_offset_eV": 0.17, "conduction_offset_eV": -0.79, "work_of_separation_J_per_m2": 0.77, "shortest_distance_across_A": 2.09, "interface_dipole_eV": 0.13, "alignment": "straddling (type I), with the lower conduction edge in SrS₂ and the higher valence edge in SrS₂"}, "standard_errors": {}, "definitions": {"valence_offset_eV": "The film's valence edge less the substrate's.", "conduction_offset_eV": "The film's conduction edge less the substrate's.", "work_of_separation_J_per_m2": "The energy to part the interface into two relaxed slabs, with the film still strained.", "shortest_distance_across_A": "The shortest distance between an atom of the substrate and one of the film.", "interface_dipole_eV": "How far joining raises the film's levels against the substrate's, from where a common vacuum level puts them."}, "search": ["the learned potential PET-MAD, with D3's dispersion, relaxed 32 placings, and has a work of separation of 0.73 J/m² for this one", "BeSe ends, before relaxing and in one cell of its face, in BeSe, BeSe at 1.8 Å", "SrS₂ ends, before relaxing and in one cell of its face, in S₂, Sr₂ at 1.9 Å (the cut goes through a plane of S₄, and leaves it partly filled, with S₂)"], "other_endings": [], "bonding": "shortest distance across 2.09 Å (S–Be, the film's atom first); contacts within 1.17 times their covalent radii and 0.7 Å of both atoms' shortest: S–Be 5.3 per nm² at 2.09–2.16 Å, Sr–Se 8.9 per nm² at 3.06–3.65 Å", "structure": {"cell_A": [[3.645, 5.156, 0.0], [-14.582, 10.311, 0.0], [0.0, 0.0, 50.4]], "symbols": "Be Se Be Se Be Se Be Se Be Se Be Se Be Se Be Se Be Se Be Se Be Se Be Se Be Se Be Se Be Se Be Se Be Se Be Se Be Se Be Se Be Se Be Se Be Se Be Se Be Se Be Se Be Se Be Se Be Se Be Se Be Se Be Se Be Se Be Se Be Se Be Se Be Se Be Se Be Se Be Se Be Se Be Se Be Se Be Se Be Se Be Se Be Se Be Se Be Se Be Se Be Se Be Se Be Se Be Se Be Se Be Se Be Se Be Se Be Se Be Se S S Sr Sr S S S S Sr Sr S S S S Sr Sr S S S S Sr Sr S S S S Sr Sr S S S S Sr Sr S S S S Sr Sr S S S S Sr Sr S S S S Sr Sr S S S S Sr Sr S S S S Sr Sr S S S S Sr Sr S S S S Sr Sr S S S S Sr Sr S S S S Sr Sr S S", "substrate_atoms": 120, "positions_from_the_learned_potential_A": [[-9.11, 12.52, 7.53], [-10.93, 11.52, 6.98], [-10.93, 10.32, 8.86], [-12.76, 9.03, 8.92], [-9.11, 12.88, 10.75], [-10.94, 11.59, 10.73], [-10.94, 10.31, 12.55], [-12.76, 9.02, 12.55], [-9.11, 12.89, 14.37], [-10.94, 11.6, 14.37], [-10.94, 10.31, 16.19], [-12.76, 9.02, 16.19], [-9.11, 12.89, 18.02], [-10.94, 11.6, 18.02], [-10.98, 10.29, 19.85], [-9.13, 14.12, 19.85], [-9.14, 12.7, 21.62], [-11.04, 11.55, 21.71], [-11.1, 10.15, 23.48], [-9.14, 13.83, 23.44], [-5.47, 7.36, 7.53], [-7.29, 6.36, 6.98], [-7.29, 5.17, 8.86], [-5.47, 9.03, 8.92], [-5.47, 7.73, 10.75], [-7.29, 6.44, 10.73], [-7.29, 5.16, 12.55], [-5.47, 9.02, 12.55], [-5.47, 7.73, 14.37], [-7.29, 6.44, 14.37], [-7.29, 5.16, 16.19], [-5.47, 9.02, 16.19], [-5.47, 7.73, 18.02], [-7.29, 6.44, 18.02], [-3.68, 10.3, 19.81], [-5.48, 8.99, 19.81], [-5.46, 7.59, 21.57], [-7.38, 6.45, 21.58], [-3.81, 10.22, 23.3], [-5.43, 8.68, 23.42], [-9.11, 7.36, 7.53], [-7.29, 11.52, 6.98], [-7.29, 10.32, 8.86], [-9.11, 9.03, 8.92], [-9.11, 7.73, 10.75], [-7.29, 11.59, 10.73], [-7.29, 10.31, 12.55], [-9.11, 9.02, 12.55], [-9.11, 7.73, 14.37], [-7.29, 11.6, 14.37], [-7.29, 10.31, 16.19], [-9.11, 9.02, 16.19], [-9.11, 7.73, 18.02], [-7.29, 11.6, 18.02], [-7.27, 10.3, 19.84], [-9.13, 9.05, 19.87], [-9.13, 7.81, 21.76], [-7.24, 11.56, 21.66], [-7.09, 10.15, 23.4], [-9.11, 9.13, 23.72], [-1.82, 7.36, 7.53], [-3.64, 6.36, 6.98], [-3.64, 5.17, 8.86], [-5.47, 3.87, 8.92], [-1.82, 7.73, 10.75], [-3.64, 6.44, 10.73], [-3.65, 5.16, 12.55], [-5.47, 3.87, 12.55], [-1.82, 7.73, 14.37], [-3.65, 6.44, 14.37], [-3.65, 5.16, 16.19], [-5.47, 3.87, 16.19], [-1.82, 7.73, 18.02], [-3.65, 6.44, 18.02], [-3.6, 5.15, 19.8], [-5.46, 3.92, 19.81], [-1.8, 7.89, 21.68], [-3.54, 6.48, 21.53], [-3.46, 5.19, 23.31], [-5.42, 4.19, 23.47], [-12.76, 12.52, 7.53], [0.0, 1.21, 6.98], [0.0, 0.01, 8.86], [1.82, 3.87, 8.92], [-12.76, 12.88, 10.75], [0.0, 1.28, 10.73], [-14.58, 10.31, 12.55], [1.82, 3.87, 12.55], [1.82, 2.58, 14.37], [0.0, 1.29, 14.37], [0.0, 0.0, 16.19], [1.82, 3.87, 16.19], [-12.76, 12.89, 18.02], [0.0, 1.29, 18.02], [-14.55, 10.31, 19.83], [1.83, 3.9, 19.86], [1.82, 2.67, 21.73], [0.06, 1.32, 21.62], [-14.38, 10.26, 23.33], [1.82, 4.13, 23.63], [-1.82, 2.21, 7.53], [0.0, 6.36, 6.98], [0.0, 5.17, 8.86], [-1.82, 3.87, 8.92], [-1.82, 2.57, 10.75], [0.0, 6.44, 10.73], [0.0, 5.16, 12.55], [-1.82, 3.87, 12.55], [-1.82, 2.58, 14.37], [0.0, 6.44, 14.37], [0.0, 5.16, 16.19], [-1.82, 3.87, 16.19], [-1.82, 2.58, 18.02], [0.0, 6.44, 18.02], [-0.01, 5.16, 19.83], [-1.81, 3.83, 19.85], [-1.82, 2.51, 21.69], [-0.05, 6.47, 21.61], [-0.19, 5.18, 23.4], [-1.82, 3.67, 23.58], [-9.89, 13.33, 43.42], [-8.71, 6.83, 43.42], [-6.86, 8.36, 41.77], [-7.48, 12.65, 41.87], [-9.16, 9.03, 39.96], [-9.43, 11.13, 39.96], [-6.08, 10.75, 39.87], [-12.51, 9.4, 39.87], [-7.47, 12.65, 38.0], [-11.73, 11.79, 38.0], [-9.75, 13.32, 36.08], [-8.84, 6.83, 36.09], [-10.33, 9.88, 36.09], [-8.26, 10.28, 36.09], [-11.73, 11.79, 34.18], [-7.47, 12.65, 34.18], [-9.14, 9.03, 32.26], [-9.45, 11.12, 32.27], [-6.08, 10.74, 32.27], [-12.51, 9.42, 32.27], [-7.47, 12.65, 30.36], [-11.73, 11.79, 30.36], [-9.63, 13.3, 28.47], [-8.82, 6.87, 28.43], [-10.24, 9.9, 28.72], [-8.21, 10.32, 28.46], [-11.04, 13.56, 25.99], [-10.92, 8.26, 26.51], [-6.42, 11.08, 25.17], [-11.78, 10.91, 25.35], [-5.03, 9.9, 43.42], [-3.85, 3.39, 43.42], [-2.0, 4.92, 41.77], [-2.61, 9.22, 41.87], [-4.3, 5.59, 39.96], [-4.57, 7.69, 39.96], [-1.22, 7.32, 39.87], [-7.65, 5.96, 39.87], [-2.61, 9.22, 38.0], [-6.86, 8.36, 38.0], [-4.89, 9.89, 36.08], [-3.98, 3.39, 36.09], [-5.47, 6.44, 36.09], [-3.4, 6.84, 36.09], [-6.87, 8.36, 34.18], [-2.61, 9.22, 34.18], [-4.28, 5.59, 32.26], [-4.59, 7.69, 32.27], [-1.22, 7.3, 32.27], [-7.65, 5.98, 32.27], [-2.61, 9.22, 30.36], [-6.86, 8.36, 30.36], [-4.87, 9.93, 28.41], [-4.08, 3.4, 28.44], [-5.45, 6.42, 28.32], [-3.39, 6.85, 28.49], [-6.86, 8.45, 26.44], [-2.7, 9.08, 26.43], [-2.93, 6.55, 24.85], [-7.97, 6.05, 25.06], [-0.16, 6.46, 43.42], [-13.57, 10.26, 43.42], [-11.73, 11.79, 41.77], [2.25, 5.78, 41.87], [0.56, 2.16, 39.96], [0.3, 4.25, 39.96], [-10.95, 14.19, 39.87], [-2.79, 2.53, 39.87], [2.25, 5.78, 38.0], [-2.0, 4.92, 38.0], [-0.03, 6.45, 36.08], [-13.7, 10.26, 36.09], [-0.61, 3.0, 36.09], [1.46, 3.4, 36.09], [-2.01, 4.92, 34.18], [2.25, 5.78, 34.18], [0.58, 2.15, 32.26], [0.27, 4.25, 32.27], [-10.94, 14.17, 32.27], [-2.79, 2.54, 32.27], [2.25, 5.78, 30.36], [-2.0, 4.92, 30.36], [-0.04, 6.48, 28.58], [-13.86, 10.17, 28.41], [-0.57, 2.89, 28.42], [1.43, 3.6, 28.26], [-2.03, 4.8, 26.8], [1.83, 6.18, 26.39], [-13.82, 11.32, 25.04], [-0.79, 6.53, 24.94]], "relaxed_positions_A": [[-9.11, 12.52, 7.53], [-10.93, 11.52, 6.98], [-10.93, 10.32, 8.86], [-12.76, 9.03, 8.92], [-9.11, 12.88, 10.75], [-10.94, 11.59, 10.73], [-10.94, 10.31, 12.55], [-12.76, 9.02, 12.55], [-9.11, 12.89, 14.37], [-10.94, 11.6, 14.37], [-10.94, 10.31, 16.19], [-12.76, 9.02, 16.19], [-9.11, 12.89, 18.02], [-10.94, 11.6, 18.02], [-10.98, 10.3, 19.85], [-9.13, 14.12, 19.86], [-9.13, 12.72, 21.64], [-11.03, 11.55, 21.72], [-11.09, 10.17, 23.49], [-9.15, 13.85, 23.48], [-5.47, 7.36, 7.53], [-7.29, 6.36, 6.98], [-7.29, 5.17, 8.86], [-5.47, 9.03, 8.92], [-5.47, 7.73, 10.75], [-7.29, 6.44, 10.73], [-7.29, 5.16, 12.55], [-5.47, 9.02, 12.55], [-5.47, 7.73, 14.37], [-7.29, 6.44, 14.37], [-7.29, 5.16, 16.19], [-5.47, 9.02, 16.19], [-5.47, 7.73, 18.02], [-7.29, 6.44, 18.02], [-3.69, 10.3, 19.81], [-5.48, 8.99, 19.82], [-5.47, 7.6, 21.58], [-7.38, 6.45, 21.59], [-3.82, 10.23, 23.31], [-5.44, 8.69, 23.43], [-9.11, 7.36, 7.53], [-7.29, 11.52, 6.98], [-7.29, 10.32, 8.86], [-9.11, 9.03, 8.92], [-9.11, 7.73, 10.75], [-7.29, 11.59, 10.73], [-7.29, 10.31, 12.55], [-9.11, 9.02, 12.55], [-9.11, 7.73, 14.37], [-7.29, 11.6, 14.37], [-7.29, 10.31, 16.19], [-9.11, 9.02, 16.19], [-9.11, 7.73, 18.02], [-7.29, 11.6, 18.02], [-7.28, 10.3, 19.84], [-9.14, 9.05, 19.88], [-9.14, 7.8, 21.75], [-7.25, 11.56, 21.68], [-7.1, 10.17, 23.42], [-9.11, 9.13, 23.74], [-1.82, 7.36, 7.53], [-3.64, 6.36, 6.98], [-3.64, 5.17, 8.86], [-5.47, 3.87, 8.92], [-1.82, 7.73, 10.75], [-3.64, 6.44, 10.73], [-3.65, 5.16, 12.55], [-5.47, 3.87, 12.55], [-1.82, 7.73, 14.37], [-3.65, 6.44, 14.37], [-3.65, 5.16, 16.19], [-5.47, 3.87, 16.19], [-1.82, 7.73, 18.02], [-3.65, 6.44, 18.02], [-3.61, 5.15, 19.8], [-5.46, 3.91, 19.81], [-1.81, 7.86, 21.67], [-3.55, 6.47, 21.55], [-3.5, 5.18, 23.33], [-5.45, 4.16, 23.47], [-12.76, 12.52, 7.53], [0.0, 1.21, 6.98], [0.0, 0.01, 8.86], [1.82, 3.87, 8.92], [-12.76, 12.88, 10.75], [0.0, 1.28, 10.73], [-14.58, 10.31, 12.55], [1.82, 3.87, 12.55], [1.82, 2.58, 14.37], [0.0, 1.29, 14.37], [0.0, 0.0, 16.19], [1.82, 3.87, 16.19], [-12.76, 12.89, 18.02], [0.0, 1.29, 18.02], [-14.55, 10.31, 19.83], [1.83, 3.89, 19.87], [1.82, 2.65, 21.71], [0.05, 1.32, 21.64], [-14.38, 10.28, 23.37], [1.8, 4.15, 23.69], [-1.82, 2.21, 7.53], [0.0, 6.36, 6.98], [0.0, 5.17, 8.86], [-1.82, 3.87, 8.92], [-1.82, 2.57, 10.75], [0.0, 6.44, 10.73], [0.0, 5.16, 12.55], [-1.82, 3.87, 12.55], [-1.82, 2.58, 14.37], [0.0, 6.44, 14.37], [0.0, 5.16, 16.19], [-1.82, 3.87, 16.19], [-1.82, 2.58, 18.02], [0.0, 6.44, 18.02], [-0.02, 5.16, 19.83], [-1.81, 3.83, 19.86], [-1.83, 2.52, 21.69], [-0.05, 6.47, 21.62], [-0.21, 5.17, 23.41], [-1.84, 3.66, 23.61], [-9.84, 13.33, 43.43], [-8.66, 6.82, 43.43], [-6.82, 8.36, 41.79], [-7.43, 12.65, 41.88], [-9.12, 9.03, 39.98], [-9.38, 11.12, 39.98], [-6.04, 10.75, 39.88], [-12.46, 9.4, 39.88], [-7.43, 12.65, 38.01], [-11.68, 11.79, 38.01], [-9.7, 13.32, 36.1], [-8.8, 6.82, 36.1], [-10.28, 9.87, 36.1], [-8.22, 10.27, 36.1], [-11.68, 11.79, 34.19], [-7.43, 12.65, 34.19], [-9.09, 9.03, 32.28], [-9.41, 11.12, 32.28], [-6.03, 10.73, 32.28], [-12.47, 9.41, 32.28], [-7.43, 12.65, 30.37], [-11.68, 11.79, 30.37], [-9.57, 13.29, 28.5], [-8.78, 6.86, 28.47], [-10.21, 9.87, 28.76], [-8.17, 10.31, 28.48], [-11.06, 13.61, 26.07], [-10.89, 8.3, 26.5], [-6.41, 11.08, 25.21], [-11.75, 10.95, 25.37], [-4.98, 9.89, 43.43], [-3.8, 3.39, 43.43], [-1.96, 4.92, 41.79], [-2.57, 9.21, 41.88], [-4.26, 5.59, 39.98], [-4.52, 7.69, 39.98], [-1.18, 7.31, 39.88], [-7.6, 5.96, 39.88], [-2.57, 9.21, 38.01], [-6.82, 8.35, 38.01], [-4.84, 9.89, 36.1], [-3.94, 3.39, 36.1], [-5.42, 6.44, 36.1], [-3.36, 6.84, 36.1], [-6.82, 8.35, 34.19], [-2.57, 9.21, 34.19], [-4.23, 5.59, 32.28], [-4.54, 7.68, 32.28], [-1.17, 7.3, 32.28], [-7.61, 5.98, 32.28], [-2.57, 9.21, 30.37], [-6.82, 8.35, 30.37], [-4.82, 9.92, 28.44], [-4.05, 3.4, 28.43], [-5.4, 6.42, 28.33], [-3.35, 6.87, 28.53], [-6.84, 8.45, 26.46], [-2.66, 9.09, 26.44], [-2.98, 6.53, 24.9], [-7.96, 6.06, 25.09], [-0.12, 6.46, 43.43], [-13.52, 10.26, 43.43], [-11.68, 11.79, 41.79], [2.29, 5.78, 41.88], [0.6, 2.15, 39.98], [0.34, 4.25, 39.98], [-10.9, 14.19, 39.88], [-2.74, 2.52, 39.88], [2.29, 5.78, 38.01], [-1.96, 4.92, 38.01], [0.02, 6.45, 36.1], [-13.66, 10.26, 36.1], [-0.56, 3.0, 36.1], [1.51, 3.4, 36.1], [-1.96, 4.92, 34.19], [2.29, 5.78, 34.19], [0.63, 2.15, 32.28], [0.32, 4.25, 32.28], [-10.89, 14.17, 32.28], [-2.75, 2.54, 32.28], [2.29, 5.78, 30.37], [-1.96, 4.92, 30.37], [0.04, 6.49, 28.57], [-13.82, 10.16, 28.46], [-0.54, 2.87, 28.44], [1.42, 3.66, 28.28], [-1.95, 4.85, 26.88], [1.79, 6.31, 26.26], [-13.8, 11.33, 25.1], [-0.85, 6.56, 24.93]], "largest_force_eV_per_A": 0.036}, "notes_on_the_results": {"warnings": ["SrS₂'s bare levels, and so the dipole, are those of its partly filled plane, and may be far from a real surface's. So may the line-up, where the crystals hardly bond.", "The joined cell has rearranged, moving an atom of S in SrS₂ by 2.5 Å, and another search could end elsewhere."]}, "run_times": ["structure search with the learned potential PET-MAD and D3 (210 atoms): 394 s on 16 vCPUs (AMD EPYC).", "r²SCAN+rVV10 potentials and edges of a bulk crystal in our DFT code, 2 runs (2 to 6 atoms): 5 s each on 16 vCPUs (AMD EPYC, Intel Xeon).", "HSE06 band edges of a bulk crystal in our DFT code, 2 runs (2 to 6 atoms): 9 to 10 s each on 16 vCPUs (AMD EPYC).", "r²SCAN+rVV10 relaxation of a slab in our DFT code, 3 runs (90 to 210 atoms): 112 to 955 s each on 16 vCPUs (Intel Xeon).", "r²SCAN+rVV10 single point of a slab in our DFT code, 3 runs (90 to 210 atoms): 137 to 350 s each on 16 vCPUs (Intel Xeon)."]}